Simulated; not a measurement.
{"formula": "PtZnIn4", "space_group": "P4/mmm", "property": "Bader charges", "method": {"name": "r²SCAN, with Bader's analysis of the density", "program": "our DFT code", "known_error": "In our tests on over 100 crystals, our DFT code's and VASP's mean charges of an element differed by 0.01 e in the median, and by about 0.3 e at most, in perchlorates, where our DFT code's match a calculation with all the electrons."}, "notes": ["A Bader charge is not an oxidation state: in a salt it's usually smaller, and in an alloy it also counts how the atoms share the space.", "Our own script averages the atoms' charges, and gives any maximum of the density on a bond between two like atoms of a non-metal or metalloid to those atoms.", "Electrons between the atoms, as in an electride, count as an atom's unless the density has a maximum there.", "The values leave out spin–orbit coupling."], "values": {"mean_charges_e": {"Pt": -1.31, "Zn": -0.35, "In": 0.41}, "mean_basin_volumes_Å3": {"Pt": 25.6, "Zn": 18.6, "In": 22.5}}, "structure": {"cell": {"a": 4.573, "c": 6.411}, "sites": [["Pt", "1a", 0, 0, 0], ["Zn", "1d", 0.5, 0.5, 0.5], ["In", "4i", 0, 0.5, 0.2456]], "relaxed_in": "r²SCAN", "starting_structure": "a guess, made by putting other elements into another crystal's structure, and relaxing or resizing it with learned potentials"}, "ground_state": {"method": "r²SCAN", "program": "our DFT code", "energy_above_hull_meV_per_atom": 0, "magnetic_order": "none"}, "run_times": {"this_property": ["Our DFT code, r²SCAN single point with Bader charges (6 atoms, 640 k-points): 13 s on 4 vCPUs (AMD EPYC)."]}}